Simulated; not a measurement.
{"series": "Thermal ALD from MoCl5 and HCOOH", "what_changes": "the film or its face", "about": "These values are gathered from the members' own records, and the series may have further members that aren't given here. A pair of members is compared in the methods that have both. The methods disagree on it if two put it in opposite orders, each by more than any stated margin, and it's otherwise too close to tell if one is within that margin. Signs are counted likewise. A percentage is null where the mean size is within the margin. Agreement between methods doesn't show that they're right.", "quantities": [{"quantity": "the width of the film's window of self-limited growth up to 400 °C, in K (25 for each temperature in it)", "methods_and_checks": ["Our own mean-field simulations of thermal ALD on one face of the film, every 25 °C from 50 to 650 °C, with rate constants from plane-wave DFT: rev-vdW-DF2's structures and vibrations, and each functional's single points. Doses are 10 Pa of the precursor for 2 s and 100 Pa of each co-reactant for 10 s. optB88-vdW is close kin to rev-vdW-DF2, and RPBE has no dispersion, which can give a molecule a false barrier to landing. The model has only the film's own surface and buries free carbon only where a quantity says so, so it can miss the decomposition that ends a real window. It assumes that by-products never return, so that an uphill cycle can run, that a dose of Si or B limits itself, and that just one layer of a compound film can react in a cycle, and mixes freely. It also assumes that H and a co-reactant's own species don't crowd the precursor's, though in DFT's layers they do. Many windows rest on that, so a note gives rev-vdW-DF2's value with shared crowding where it differs. Each cycle has its own list of steps, whose choice can change a carbon-bearing precursor's growth hundreds of times, and decide whether there is any. A full layer can jam, since a step's products need their whole size in it, which can give a false lack of growth. Growth can be very sensitive to those sizes: making one residue 7% smaller cut one cycle's a hundredfold, and giving fragments that differ only in H their own sizes, in place of one, moved some onsets by over 200 K, in several functionals alike. Growth counts as the film's where it's near its composition, the precursor doesn't go on depositing with its residues, and no one foreign solid stays favoured, with over one atom a nm² of its foreign elements on the face, through all the doses (in unlimited growth, the precursor's) of the last cycle, or of most of the last ones where they swing. One usually is after some dose, so a real film may be impure. Growth doesn't count as self-limited where a longer dose of the precursor, or of a co-reactant with Al or Zn, was found to raise the deposit steeply, to several layers. All four functionals put every checked deposition from a halide, a carbonyl or RuO4 too far uphill, by about half of its enthalpy's mean size, so a lack of growth, or etching, may be false even where they agree. This model missed our pass mark against published processes (70% of each outcome right, and temperatures within 50 K, better than guessing their median and 75% in order). So did an earlier version, whose cases guided its changes. It ran at its own doses, on flat faces, and is fitted to no case, but wasn't built blind to any. Growth counted, self-limited or not, at any temperature that the paper tried, unless one foreign solid stayed favoured. The figures are rev-vdW-DF2's. Its new cases are too few for a pass. Of 6 processes that grew the metal, it grew it in 3, but all of those are just old cases with one more dose. In 6 that grew an oxide or a nitride, it grew no metal, but nothing else either. For 7 precursors, its temperatures of decomposition were a mean 219 K from the published ones (42% of the absolute temperature; +162 K with its sign), or 120 K (23%; +40 K) if their carbon can become graphite, against 85 K for guessing their median. Many of the published ones are only upper bounds, and one is disputed. On the old cases, which are no test of the changes, it grew the metal in 19 of the 24 that did (RPBE in 4, and rev-vdW-DF2 in 2 if every adsorbate crowds every other), and wrongly in 3 of the 11 that didn't. It was off by 78 K (16%; +58 K) in 18 lowest reported temperatures of growth, against 47 K for guessing, and by 267 K (50%; +255 K) in 8 of decomposition, or 126 K (24%; +37 K) with graphite, against 86 K. Temperatures outside 50 to 650 °C count as those ends, and without graphite 9 of the 15 precursors didn't decompose below 650 °C. Most of the processes that grew the metal burn the ligands of Ru, Rh or Ir, and none confirms the model's growth from a chloride, or of a silicide or an aluminide. The model also missed our pass mark on published processes for Co, Cu, Ni, Pt, W and four nitrides, with no silicide or aluminide among them. They were listed beforehand, but the model was then changed after runs on closely related cycles, and a few weren't calculated. In rev-vdW-DF2 it grew the metal in 13 of 15 that did (7 if every adsorbate crowds every other, and 4 in RPBE), though two of those were only a Cu precursor's own decomposition. The count stayed at 13 until more of nitrogen's steps were added, which made it 14, but that came after these results had been seen, so the gain is no test. It grew the metal in just 2 of 12 more that had been set aside as poorer tests. It grew a conducting nitride in 2 of 10 that did, and only from 450 °C. Of 28 that gave an oxide, another nitride or nothing, it wrongly grew the conductor in 11 (4 with that crowding), and nothing in 14. With O₂ or O₃ as the only co-reactant, all 12 processes of Co, Cu, Ni and W really gave oxides, but it gave the metal in 7. It was off by a mean 122 K (23% of the absolute temperature; +89 K with its sign) in 11 lowest reported temperatures of growth, most of all on the nitrides, against 79 K for guessing their median. In 11 temperatures of decomposition, many only bounds and none on Cu or Ni, it was off by 264 K (51%; +264 K), or 135 K (26%; +84 K) with graphite, against 66 K. Those figures count as 650 °C the 2 that didn't grow below that, and the 7 that didn't decompose (1 with graphite)."], "members": [{"member": "Mo(110)", "note": "MoCl4 leaves as fast as its vapour pressure in the model allows at 50 °C in optB88-vdW. That rate is an upper bound, and the pressure can be several powers of ten off, so any etching, onset or end of growth there is unsure. Up to 400 °C the film is etched as MoCl4 in only some functionals (375 °C in RPBE), so that may be their error. Up to 400 °C the film is etched as MoO2Cl2 in only some functionals (400 °C in RPBE), so that may be their error.", "rev-vdW-DF2": 0.0, "r²SCAN+rVV10": 0.0, "optB88-vdW": 0.0, "RPBE": 0.0}, {"member": "Mo(111)", "note": "MoO2 leaves as fast as its vapour pressure in the model allows at 625 to 650 °C in RPBE. That rate is an upper bound, and the pressure can be several powers of ten off, so any etching, onset or end of growth there is unsure. Near or below the simulated amounts of Cl* and O*, DFT's layers rebuild the face or react, so their saturation is unsure, and a real face may go on reacting.", "rev-vdW-DF2": 0.0, "r²SCAN+rVV10": 0.0, "optB88-vdW": 0.0, "RPBE": 0.0}, {"member": "Mo(321)", "note": "In the model all sites are alike, and each fragment and top has the best place that was found, so on this face every site can act as the step's edge, and the terraces have no paths of their own.", "rev-vdW-DF2": 0.0, "r²SCAN+rVV10": 0.0, "optB88-vdW": 0.0, "RPBE": 0.0}], "agreement": {"margin": 25.0, "all methods but RPBE": {"on_each_member's_sign": {"agree": 0, "disagree": 0, "too_close_to_tell": 3}, "on_each_pair's_order": {"agree": 0, "disagree": 0, "too_close_to_tell": 3}}, "all methods": {"on_each_member's_sign": {"agree": 0, "disagree": 0, "too_close_to_tell": 3}, "on_each_pair's_order": {"agree": 0, "disagree": 0, "too_close_to_tell": 3}}, "r²SCAN+rVV10 against rev-vdW-DF2": {"on_each_member's_sign": {"agree": 0, "disagree": 0, "too_close_to_tell": 3}, "on_each_pair's_order": {"agree": 0, "disagree": 0, "too_close_to_tell": 3}, "mean_difference": 0.0, "mean_absolute_difference_as_percent_of_the_mean_size": null, "mean_absolute_difference_in_changes_between_members_as_percent_of_their_mean_size": null}, "optB88-vdW against rev-vdW-DF2": {"on_each_member's_sign": {"agree": 0, "disagree": 0, "too_close_to_tell": 3}, "on_each_pair's_order": {"agree": 0, "disagree": 0, "too_close_to_tell": 3}, "mean_difference": 0.0, "mean_absolute_difference_as_percent_of_the_mean_size": null, "mean_absolute_difference_in_changes_between_members_as_percent_of_their_mean_size": null}, "RPBE against rev-vdW-DF2": {"on_each_member's_sign": {"agree": 0, "disagree": 0, "too_close_to_tell": 3}, "on_each_pair's_order": {"agree": 0, "disagree": 0, "too_close_to_tell": 3}, "mean_difference": 0.0, "mean_absolute_difference_as_percent_of_the_mean_size": null, "mean_absolute_difference_in_changes_between_members_as_percent_of_their_mean_size": null}}}]}